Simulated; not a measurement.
{"formula": "CaB4Se7", "space_group": "Pmn2_1", "property": "orbital make-up of the electronic states", "method": {"name": "r²SCAN, with Löwdin's projections of the states", "program": "our DFT code", "known_error": "In our tests on 61 crystals, our DFT code and VASP agreed within 0.05 eV on a centre and 1 point on a share nine times in ten, but another choice of orbitals often changes a share by 10 to 60% of itself, and typically moves a centre by 0.1 eV, or by 0.3 for an early metal's d and 0.7 for a metal's p."}, "notes": ["Our DFT code projects the states on free atoms' orbitals, made orthogonal by Löwdin's method, and our own script averages over energy, so counts and shares are approximate.", "A shell's centre is the mean energy of the middle 80% of its filled states, over all its element's atoms, and its marks are the means around their 10% and 90% points. Its count includes its share of the bonds, so a formally empty shell has one too.", "Energies are from the valence-band top, and states are counted down to −17 eV. A shell may have gaps between its marks, so its centre is a mean and needn't be a level. Weight in a distant band can pull a mark far out, and the centre too.", "The shares of the highest filled and the lowest empty state are means over any states that are degenerate with them. Those within 0.3 eV can differ, since a flatter band nearby can outweigh that state.", "The empty d shell of Ca is projected on for the shares, and not for the counts.", "The d shell of Ca is wide enough to take in part of the neighbours' states, so its weight in the filled states can be too high.", "These states are calculated without spin–orbit coupling, which would split Se 4p.", "The remaining notes are on the crystal's structure and ground state.", "The gap in r²SCAN is typically 20 to 30% too narrow, by our tests."], "caution": "Some of these results are doubtful; see the notes after them.", "structure": {"cell": {"a": 14.023, "b": 5.832, "c": 5.645}, "sites": [["Ca", "2a", 0, 0.1398, 0], ["B", "4b", 0.1236, 0.6678, 0.314], ["B", "4b", 0.2481, 0.1718, 0.3305], ["Se", "2a", 0, 0.8234, 0.4359], ["Se", "4b", 0.1235, 0.7125, -0.0484], ["Se", "4b", 0.1229, 0.3299, 0.414], ["Se", "4b", 0.2434, 0.8333, 0.4508]], "relaxed_in": "r²SCAN", "starting_structure": "a guess, made by putting other elements into a known structure and scaling its cell"}, "values": {"filled_shells": {"B 2p": {"electrons_per_atom": 2.4, "centre_eV": null, "lower_mark_eV": null, "upper_mark_eV": -1.7}, "Se 4p": {"electrons_per_atom": 4.3, "centre_eV": -2.91, "lower_mark_eV": -6.9, "upper_mark_eV": -0.4}}, "shares_within_0.3_eV_of_the_valence_band_top_percent": {"Se 4p": 87, "B 2p": 5, "Ca 3d": 4, "the rest": 4}, "shares_within_0.3_eV_of_the_conduction_band_bottom_percent": {"B 2p": 21, "Ca 3d": 20, "Se 4p": 20, "the rest": 40}, "shares_of_the_highest_filled_state_percent": {"Se 4p": 89, "B 2p": 6, "Ca 3d": 1, "the rest": 4}, "shares_of_the_lowest_empty_state_percent": {"Ca 3d": 33, "B 2p": 21, "Se 4p": 14, "the rest": 32}}, "ground_state": {"method": "r²SCAN", "program": "our DFT code", "energy_above_hull_meV_per_atom": 83, "magnetic_order": "none"}, "notes_on_the_results": {"notes": ["Part of B 2p lies far down, among the s bands, which pull its lower mark down to −13.4 eV, and can pull its centre too, which comes out at −5.79 eV, so neither is given as a value.", "The rest of the states lies in shells that aren't named, such as most elements' outer s, or in no orbital, as between the atoms. At the conduction-band bottom it is so large that the named shells are a poor description. Most metals' empty p shells aren't projected on, so their neighbours' counts and shares take in part of that weight.", "The remaining notes are on the crystal's structure and ground state.", "The crystal's relaxation moved far from the starting structure."]}, "run_times": {"this_property": ["Our DFT code, r²SCAN single point with density of states, 2 runs (24 atoms, 75 k-points, 400-point k-mesh for the density of states): 99 s to 1.9 min each on 16 vCPUs (AMD EPYC).", "Of these, the runs added for the analysis of the shells (methods run: r²SCAN) used 26 vCPU-minutes.", "Of these, the runs added for the analysis of the band edges (methods run: r²SCAN) used 31 vCPU-minutes.", "A calculation may also rest on runs that weren't added for it."]}}